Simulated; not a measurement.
{"property": "how strain changes a point defect's energies", "host": "β-Ga2O3", "formula": "Ga2O3", "defect": "Cl on a site of O paired with Mg on a site of Ga", "symbol": "Cl_O–Mg_Ga", "method": "Plane-wave PAW DFT, in a supercell of 170 sites with one k-point away from Γ, Gaussian smearing of 0.01 eV and no symmetry, at 0 K and without vibrations, dispersion or spin–orbit coupling. Each charge starts from its own lowest site, structure and spin, which a search of many sites, rebonded shapes and random moves had found in r²SCAN and HSE06, without strain and with an older build. HSE06 relaxed the atoms to 0.005 eV/Å without strain, and to 0.01 at each strain of the series. DD-r²SCAN, r²SCAN and HSEsol each moved the atoms again, without strain. Each method has its own lattice and elastic constants, and its cutoff's middle is 510 eV in HSE06, 570 eV in DD-r²SCAN, 570 eV in r²SCAN and 570 eV in HSEsol. DD-r²SCAN is a dielectric-dependent global hybrid on r²SCAN, whose 26.5% of exact exchange is the inverse of r²SCAN's optical permittivity. G₀W₀ gives only the slope of the host's gap, on r²SCAN's orbitals and lattice and among 4×2×2 k-points, and warned that its gap or screening isn't converged. Each relaxed cell was searched for lower electronic states, with an open shell's net spin held. A strained one starts from the unstrained structure and magnetic order, so another form may come lower under strain. Dipoles come from the stress less the perfect supercell's, averaged over the defect's own symmetry. Charged formation energies have Kumagai and Oba's correction, with r²SCAN's static permittivity and its slope in the strain. Their dipoles take the band edge's own slope, in place of the program's estimated offset.", "known_error": "Against measurements, and as a share of their mean size, HSE06 missed the volumes of 12 dopants in Si, Ge, GaAs and diamond by 20% on average, the pressure shifts of 16 levels in Si, Ge, GaAs and InP by 19%, and the traceless dipoles of 6 defects in Si and diamond by 26%, with every clear sign right. Most of those levels' shifts are largely the band's own. No other host was checked, and so no oxide or nitride.", "definitions": "Strain and stress are positive in tension. The conventional cell's a lies along x and its b in the plane of x and y, and tensors are listed as xx, yy, zz, yz, xz and xy. The elastic dipole is minus the formation energy's slope in the strain, with the atoms' chemical potentials fixed. The relaxation volume is that energy's slope in the pressure, where 1 Å³ is 6.24 meV/GPa. It's the crystal's change of volume at a fixed number of sites. An atom's listed neighbours are only its nearest, and may leave out bonds that are over about a tenth longer. A charged defect's values depend on where its electrons go, and have the Fermi level tied to the valence band's top unless they name the conduction band. Where a strain splits either edge, dipoles and slopes take its mean, while the series takes the highest valence state and the lowest conduction one. Under biaxial strain the crystal is a film on the named plane with a free face, and under uniaxial stress a bar along the named direction with free sides, both by linear elasticity. The values hold only for the printed form and its copies under the host's symmetry. Any form on an unlike site or along an unlike bond wasn't strained, though it can lie close in energy and have slopes of the other sign.", "notes": ["All the methods share a supercell and k-point that needn't have the host's symmetry. Where an unpaired electron has nearly equal orbitals to choose from, that can pick one or turn the dipole.", "r²SCAN has no value for the charge +1, since its spin was shared out differently."], "host_crystal": {"space_group": "C2/m", "a_b_c_Å": {"HSE06": [12.279, 3.042, 5.808], "DD-r²SCAN": [12.163, 3.017, 5.77], "r²SCAN": [12.256, 3.04, 5.809], "HSEsol": [12.166, 3.019, 5.764]}, "β_in_HSE06_degrees": 103.8, "volume_per_atom_Å3": {"HSE06": 10.53, "DD-r²SCAN": 10.28, "r²SCAN": 10.51, "HSEsol": 10.28}, "bulk_modulus_GPa": {"HSE06": 181, "DD-r²SCAN": 197, "r²SCAN": 181, "HSEsol": 190}, "elastic_constants_in_HSE06_GPa": {"C11": 246, "C12": 127, "C13": 135, "C15": -19, "C22": 357, "C23": 81, "C25": 14, "C33": 358, "C35": 8, "C44": 52, "C46": 18, "C55": 76, "C66": 99}, "band_gap_eV": {"HSE06": 4.19, "DD-r²SCAN": 5.74, "r²SCAN": 3.02, "HSEsol": 4.31}, "gap_under_pressure_meV_per_GPa": {"HSE06": 46.3, "DD-r²SCAN": 44.7, "r²SCAN": 45.0, "HSEsol": 44.4, "G₀W₀": 53.8}, "dipole_to_add_per_unit_charge_for_the_conduction_band_in_HSE06_eV": [8.4, 7.8, 9.0, 0.0, -0.6, 0.0]}, "states": [{"charge": 1, "net_spin_μB": 1, "structure_in_HSE06": {"point_group_within_0.04_Å": "1", "in_words": "One Mg has 5 O at 1.96 to 2.17 Å and 1 Cl at 2.41 Å, and lies 0.30 Å from a site of Ga, which in the perfect crystal has 6 neighbours at a mean 2.00 Å. One Cl has 1 Ga at 2.24 Å, 1 Ga at 2.40 Å and 1 Mg at 2.41 Å, and lies 0.38 Å from a site of O, which in the perfect crystal has 3 neighbours at a mean 1.91 Å. The host's other largest moves are Ga by 0.49 Å. The largest moments, in μB, are 0.82 on O.", "nearest_atoms_Å": ["Mg -0.39 0.80 0.82", "Cl 0.37 -0.80 -0.82", "O -2.22 0.75 0.15", "O -0.46 2.38 2.01", "O -0.45 -0.89 1.99", "O 1.63 0.77 1.26", "O -0.03 2.32 -0.68", "Ga -0.58 -0.80 -2.85", "Ga -0.35 -2.47 0.75"]}, "Bader_charges_and_volumes_in_HSE06": "Mg +1.75 e and 4.5 Å³; Cl -0.69 e and 20.0 Å³; the perfect host's Ga +2.01 e and 7.7 Å³; the perfect host's O -1.34 e and 12.4 Å³", "elastic_dipole_eV": {"HSE06": [12.5, 15.0, 19.5, 0.2, 1.8, -0.3], "DD-r²SCAN": [13.8, 16.6, 20.9, 0.2, 2.0, -0.3], "HSEsol": [12.7, 15.4, 19.6, 0.2, 1.8, -0.3]}, "relaxation_volume_Å3": {"HSE06": 13.5, "DD-r²SCAN": 13.5, "HSEsol": 12.9}, "relaxation_volume_with_the_Fermi_level_at_the_conduction_band_Å3": {"HSE06": 20.9, "DD-r²SCAN": 20.6, "HSEsol": 20.1}, "slopes_of_the_formation_energy": {"meV_per_%_of_biaxial_strain": {"(0 0 1)": {"HSE06": -158, "DD-r²SCAN": -176, "HSEsol": -159}}, "meV_per_%_of_strain_under_uniaxial_stress": {"[1 0 0]": {"HSE06": -24, "DD-r²SCAN": -29, "HSEsol": -25}}}}, {"charge": 0, "net_spin_μB": 0, "structure_in_HSE06": {"point_group_within_0.1_Å": "1", "in_words": "One Mg has 5 O at 1.97 to 2.16 Å and 1 Cl at 2.40 Å, and lies 0.23 Å from a site of Ga, which in the perfect crystal has 6 neighbours at a mean 2.00 Å. One Cl has 2 Ga at 2.24 to 2.39 Å and 1 Mg at 2.40 Å, and lies 0.39 Å from a site of O, which in the perfect crystal has 3 neighbours at a mean 1.91 Å. The host's other largest moves are Ga by 0.49 Å.", "nearest_atoms_Å": ["Mg -0.38 0.85 0.77", "Cl 0.36 -0.85 -0.77", "O -2.27 0.70 0.23", "O -0.47 2.34 2.08", "O 0.06 2.30 -0.57", "O 1.63 0.71 1.35", "O -0.47 -0.91 2.03", "Ga -0.60 -0.81 -2.79", "Ga -0.38 -2.49 0.81"]}, "Bader_charges_and_volumes_in_HSE06": "Mg +1.75 e and 4.5 Å³; Cl -0.69 e and 20.0 Å³", "elastic_dipole_eV": {"HSE06": [11.7, 13.0, 16.7, -0.4, 0.6, -0.3], "DD-r²SCAN": [12.7, 14.3, 17.9, -0.4, 0.6, -0.2], "r²SCAN": [11.9, 13.2, 16.6, -0.4, 0.5, -0.2], "HSEsol": [12.0, 13.5, 16.9, -0.4, 0.5, -0.2]}, "relaxation_volume_Å3": {"HSE06": 11.9, "DD-r²SCAN": 11.8, "r²SCAN": 12.0, "HSEsol": 11.6}, "slopes_of_the_formation_energy": {"meV_per_%_of_biaxial_strain": {"(0 0 1)": {"HSE06": -146, "DD-r²SCAN": -157, "r²SCAN": -148, "HSEsol": -147}}, "meV_per_%_of_strain_under_uniaxial_stress": {"[1 0 0]": {"HSE06": -27, "DD-r²SCAN": -29, "r²SCAN": -29, "HSEsol": -28}}}}], "levels": [{"transition": "(+1/0)", "above_the_valence_band_eV": {"HSE06": 0.49, "DD-r²SCAN": 1.25, "HSEsol": 0.4}, "growth_of_its_distance_from_the_valence_band_meV_per_GPa": {"HSE06": -10, "DD-r²SCAN": -10, "HSEsol": -9}, "growth_of_its_distance_from_the_conduction_band_meV_per_GPa": {"HSE06": 56, "DD-r²SCAN": 55, "HSEsol": 53}}], "agreement_of_the_methods": "Each of the defect's volumes and slopes has 3 to 4 methods. Of the 9 that aren't close to zero, they agree on every sign, and their range is a median 7% of the largest size. They agree on the order of the charges' volumes.", "series_in_HSE06": {"hydrostatic_pressure": {"volume_change_%": [-1.5, 0.0, 1.5], "pressure_GPa": [2.8, 0.0, -2.63], "band_gap_eV": [4.316, 4.19, 4.065], "charge_+1": {"change_in_formation_energy_meV": [228, 0, -226], "the_same_at_the_conduction_band_meV": [354, 0, -351], "mean_distance_from_Mg_to_its_5_nearest_O_Å": [2.033, 2.046, 2.059], "mean_distance_from_Cl_to_its_2_nearest_Ga_Å": [2.309, 2.319, 2.329]}, "charge_0": {"change_in_formation_energy_meV": [203, 0, -201], "mean_distance_from_Mg_to_its_5_nearest_O_Å": [2.035, 2.048, 2.062], "mean_distance_from_Cl_to_its_2_nearest_Ga_Å": [2.306, 2.316, 2.326]}, "(+1/0)_above_the_valence_band_eV": [0.467, 0.491, 0.517]}, "biaxial_strain_on_(0 0 1)": {"strain_%": [-2.0, -1.0, 0.0, 1.0, 2.0], "stress_GPa": [-7.17, -3.62, 0.0, 3.62, 7.17], "volume_change_per_unit_strain": 1.39, "band_gap_eV": [4.386, 4.293, 4.19, 4.038, 3.861], "rise_of_the_valence_top_beyond_its_mean_slope_meV": [-2, -1, 0, 41, 98], "charge_+1": {"change_in_formation_energy_meV": [331, 161, 0, -113, -207], "the_same_at_the_conduction_band_meV": [527, 263, 0, -266, -536], "mean_distance_from_Mg_to_its_5_nearest_O_Å": [2.022, 2.033, 2.046, 2.059, 2.072], "mean_distance_from_Cl_to_its_2_nearest_Ga_Å": [2.315, 2.317, 2.319, 2.321, 2.323]}, "charge_0": {"change_in_formation_energy_meV": [306, 149, 0, -145, -287], "mean_distance_from_Mg_to_its_5_nearest_O_Å": [2.023, 2.035, 2.048, 2.062, 2.077], "mean_distance_from_Cl_to_its_2_nearest_Ga_Å": [2.314, 2.315, 2.316, 2.317, 2.32]}, "(+1/0)_above_the_valence_band_eV": [0.466, 0.48, 0.491, 0.46, 0.411]}, "uniaxial_stress_along_[1 0 0]": {"strain_%": [-1.0, 0.0, 1.0], "stress_GPa": [-1.6, 0.0, 1.59], "volume_change_per_unit_strain": 0.39, "band_gap_eV": [4.221, 4.19, 4.157], "charge_+1": {"change_in_formation_energy_meV": [24, 0, -21], "the_same_at_the_conduction_band_meV": [55, 0, -55], "mean_distance_from_Mg_to_its_5_nearest_O_Å": [2.043, 2.046, 2.05], "mean_distance_from_Cl_to_its_2_nearest_Ga_Å": [2.319, 2.319, 2.318]}, "charge_0": {"change_in_formation_energy_meV": [27, 0, -27], "mean_distance_from_Mg_to_its_5_nearest_O_Å": [2.045, 2.048, 2.052], "mean_distance_from_Cl_to_its_2_nearest_Ga_Å": [2.318, 2.316, 2.315]}, "(+1/0)_above_the_valence_band_eV": [0.495, 0.491, 0.486]}}, "run_times": ["HSE06 relaxation and search for lower states of the perfect supercell, in the DFT code (170 atoms): 29 s on one H200.", "HSE06 relaxation and search for lower states, in the DFT code, 2 runs (170 atoms): 33 to 47 s each on one H100.", "HSE06 relaxations and searches for lower states under strain of the perfect supercell, in the DFT code, 2 runs (170 atoms): 53 to 57 s each on one H200.", "HSE06 relaxations and searches for lower states under strain of the perfect supercell, in the DFT code (170 atoms): 91 s on one H100.", "HSE06 relaxations and searches for lower states under strain, in the DFT code, 2 runs (170 atoms): 207 to 256 s each on one H100.", "DD-r²SCAN relaxation and search for lower states of the perfect supercell, in the DFT code (170 atoms): 42 s on one H200.", "DD-r²SCAN relaxation and search for lower states, in the DFT code, 2 runs (170 atoms): 44 to 53 s each on one H100.", "r²SCAN relaxation and search for lower states of the perfect supercell, in the DFT code (170 atoms): 139 s on 8 vCPUs (AMD EPYC).", "r²SCAN relaxation and search for lower states, in the DFT code, 2 runs (170 atoms): 401 to 926 s each on 8 vCPUs (Intel Xeon).", "HSEsol relaxation and search for lower states of the perfect supercell, in the DFT code (170 atoms): 41 s on one H100.", "HSEsol relaxation and search for lower states, in the DFT code, 2 runs (170 atoms): 47 to 61 s each on one H100."]}